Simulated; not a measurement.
{"formula": "Nb4GaSb2", "space_group": "I4/mcm", "property": "plasma frequency and Fermi velocity", "method": {"name": "r²SCAN", "program": "The DFT code and BoltzTraP2 26.3.1", "known_error": "In our tests on 28 metals, its plasma frequencies missed the measured ones by 13% in the median and were mostly too high, most of all in the magnets Fe and FeSn, at 1.7 and 2.6 times the measured."}, "notes": ["BoltzTraP2 interpolated the bands from 210 irreducible k-points. The sums over the Fermi surface are at 300 K, without spin–orbit coupling. The plasma frequency is Drude's, unscreened. All electrons are taken to have one mean free path λ, which isn't calculated. Correlations that make electrons heavier are left out."], "structure": {"cell": {"a": 10.478, "c": 4.986}, "sites": [["Nb", "16k", 0.0862, 0.2102, 0], ["Ga", "4a", 0, 0, 0.25], ["Sb", "8h", 0.1432, 0.6432, 0]], "relaxed_in": "r²SCAN", "starting_structure": "a guess, made by putting other elements into another crystal's structure, and relaxing or resizing it with learned potentials"}, "values": {"plasma_frequency_eV": 2.4, "rms_fermi_velocity_1e5_m_per_s": 3.55, "resistivity_times_mean_free_path_1e-16_ohm_m2": 34.4, "lowest_plasma_frequency_eV": 1.61, "highest_plasma_frequency_eV": 3.47, "resistivity_times_mean_free_path_along_best_axis_1e-16_ohm_m2": 18.4, "resistivity_times_mean_free_path_along_worst_axis_1e-16_ohm_m2": 60.4}, "ground_state": {"method": "r²SCAN", "program": "dft", "energy_above_hull_meV_per_atom": 0, "magnetic_order": "none"}, "notes_on_the_results": {"notes": ["The plasma frequency is 1.61 eV in the ab plane and 3.47 along c, with a root mean square of 2.40. On their own k-mesh, these sums have 0.34 states per eV and atom at the Fermi level.", "The resistivity times λ is 60.4 × 10⁻¹⁶ Ω m² in the ab plane and 18.4 along c, with a harmonic mean of 34.4."]}, "run_times": {"this_property": ["r²SCAN single point with band energies, 5 runs (14 atoms, 160 k-points): from 11 s (bands at 42 k-points) to 26 s (bands at 320 k-points) on 16 vCPUs (AMD EPYC), summing to 98 s.", "BoltzTraP2, band interpolation and Boltzmann transport, 3 runs (14 atoms, 8 bands): from 4 s (42 irreducible k-points) to 6 s (210 irreducible k-points) on 4 vCPUs (AMD EPYC), summing to 14 s.", "Together these used 27 vCPU-minutes."]}}